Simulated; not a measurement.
{"formula": "LaMgB3O7", "space_group": "Cmme", "property": "Bader charges", "method": {"name": "r²SCAN, with Bader's analysis of the density", "program": "our DFT code", "known_error": "In our tests on over 100 crystals, our DFT code's and VASP's mean charges of an element differed by 0.01 e in the median, and by about 0.3 e at most, in perchlorates, where our DFT code's match a calculation with all the electrons."}, "notes": ["A Bader charge is not an oxidation state: in a salt it's usually smaller, and in an alloy it also counts how the atoms share the space.", "Our own script averages the atoms' charges, and gives any maximum of the density on a bond between two like atoms of a non-metal or metalloid to those atoms.", "The remaining notes are on the crystal's structure and ground state.", "The gap in r²SCAN is typically 20 to 30% too narrow, by our tests."], "values": {"mean_charges_e": {"La": 2.26, "Mg": 1.76, "B": 2.43, "O": -1.61}, "mean_basin_volumes_Å3": {"La": 17.8, "Mg": 4.5, "B": 1.2, "O": 12.0}}, "structure": {"cell": {"a": 8.055, "b": 11.858, "c": 4.594}, "sites": [["La", "4e", 0.25, 0.25, 0], ["Mg", "4c", 0, 0, 0], ["B", "4b", 0.25, 0, 0.5], ["B", "8m", 0, 0.135, 0.4589], ["O", "4g", 0, 0.25, 0.3239], ["O", "8m", 0, 0.1385, 0.7629], ["O", "16o", 0.1476, 0.0755, 0.3158]], "relaxed_in": "r²SCAN", "starting_structure": "a guess, made by putting other elements into another crystal's structure, and relaxing or resizing it with learned potentials"}, "ground_state": {"method": "r²SCAN", "program": "our DFT code", "energy_above_hull_meV_per_atom": 1, "magnetic_order": "none"}, "run_times": {"this_property": ["Our DFT code, r²SCAN single point with Bader charges (24 atoms, 192 k-points): 15 s on 16 vCPUs (AMD EPYC)."]}}